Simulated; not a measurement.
{"material": "R-3m Sb₂Te₂Se(0001) on R-3m GaGeTe(0001)", "family": "junctions of semiconductors and insulators", "design": {"substrate": "GaGeTe", "film": "Sb2Te2Se", "fit": 1}, "method": "One abrupt interface between two stoichiometric slabs in vacuum, at 0 K, with the film strained to the substrate. Indices are on the axes of each space group's standard setting. Each crystal was relaxed beforehand in r²SCAN+rVV10 in VASP. The learned potential PET-MAD ranked its faces and endings, and with D3 chose the arrangement, and but for magnetic metals and some other magnets set the film's thinning and inner displacements and each slab's far face, which DFT holds as they are. r²SCAN+rVV10 in our DFT code (PAW, 480 eV, dipole correction) relaxed up to 6 Å on each side of the interface, and the same atoms of each slab alone, for up to three pairs of endings. The values are those of the pair with the highest work of separation less the cost of its two cuts, which is the potential's less what the bare slabs gain in DFT. Band edges are those of the unstrained bulk crystals in HSE06, plus any spin–orbit shift, lined up by the atoms' potentials in each slab's middle, and followed to the interface along any field there. The spin–orbit shifts of GaGeTe and Sb₂Te₂Se are HSE06's own, on that build. They're how far the whole zone's edges move, against the mean potential, when the coupling is turned on.", "check_against_measurements": {"summary": "The valence offsets were compared with published measurements on 103 pairs, whatever face was measured, and the conduction offsets on 40, many of them derived from measured gaps. They were 0.91 and 0.93 eV off (root mean square). Half of the valence offsets were within 0.38 eV, but 19 missed by over 1 eV, and the worst by 3.9 eV. Sorted afterwards, those with a face that is said to be made neutral by a partly filled plane, or with a warning of a field, did no better than predicting no change, and those with a gap of over 6 eV were about 1.2 eV off. The work and the dipole are unchecked. About a fifth of the library was added after this comparison: most of its magnets, ordered alloys and semimetals, every crystal of over 24 atoms, and those with Pr, Nd or a noble gas.", "properties": {"valence offset": {"bar": "missed, with a mean error in a change of 0.92 eV, against a bar of 0.35 and 1.76 for predicting no change", "least_change_taken_as_resolved": "0.95 eV"}, "conduction offset": {"bar": "missed, with a mean error in a change of 0.70 eV, against a bar of 0.35 and 1.42 for predicting no change", "least_change_taken_as_resolved": "0.95 eV"}}}, "known_limit": "Our DFT code often warns that a k-mesh, which is shifted off Γ, lacks the crystal's symmetry. For 107 bulk crystals with that warning, the HSE06 gaps were within 0.1 eV of VASP's. Its effect on the slabs is untested.", "warnings": ["Nothing tests how far the two crystals would react in time, or whether this interface could be grown. Other faces, endings or oxygen contents can give very different values."], "caution": "Some of these results are doubtful; see the notes after them.", "substrate": {"formula": "GaGeTe", "space_group": "R-3m", "lattice_lengths_A": [4.054, 4.054, 35.182], "face": "(0001)", "cells_in_the_ending": 1, "outer_planes_before_relaxing": "Te, Ga at 1.3 Å", "on_the_relaxed_bare_face": "each element's outermost atom lies at a depth of 0.0 Å for Te, 1.3 Å for Ga and 3.7 Å for Ge", "hse06_gap_eV": 0.79, "r2scan_rvv10_gap_without_spin_orbit_coupling_eV": 0.51, "spin_orbit_coupling_included": true, "bare_ionisation_energy_eV": 4.61, "bare_electron_affinity_eV": 3.82}, "film": {"formula": "Sb2Te2Se", "space_group": "R-3m", "lattice_lengths_A": [4.199, 4.199, 30.421], "face": "(0001)", "cells_in_the_ending": 1, "outer_planes_before_relaxing": "Te, Sb at 1.7 Å", "on_the_relaxed_bare_face": "each element's outermost atom lies at a depth of 0.0 Å for Te, 1.8 Å for Sb and 3.7 Å for Se", "note": "The lattice lengths are the unstrained crystal's, and the bare levels the strained film's.", "hse06_gap_eV": null, "r2scan_rvv10_gap_without_spin_orbit_coupling_eV": 0.17, "spin_orbit_coupling_included": true, "bare_ionisation_energy_eV": null, "bare_electron_affinity_eV": null}, "fit": "1 cell of Sb₂Te₂Se(0001) on 1 of GaGeTe(0001), with [11-20] along [1-210], in 14.2 Å² and 27 atoms; the film is strained by −3.5% and −3.5% in the plane and +3.9% along its normal", "values": {"valence_offset_eV": null, "conduction_offset_eV": null, "work_of_separation_J_per_m2": 0.28, "shortest_distance_across_A": 4.15, "interface_dipole_eV": 0.06, "alignment": null}, "standard_errors": {}, "definitions": {"valence_offset_eV": "The film's valence edge less the substrate's.", "conduction_offset_eV": "The film's conduction edge less the substrate's.", "work_of_separation_J_per_m2": "The energy to part the interface into two relaxed slabs, with the film still strained.", "shortest_distance_across_A": "The shortest distance between an atom of the substrate and one of the film.", "interface_dipole_eV": "How far joining raises the film's levels against the substrate's, from where a common vacuum level puts them."}, "search": ["the learned potential PET-MAD, with D3's dispersion, relaxed 32 placings, and has a work of separation of 0.28 J/m² for this one", "GaGeTe ends, before relaxing and in one cell of its face, in Te, Ga at 1.3 Å", "Sb₂Te₂Se ends, before relaxing and in one cell of its face, in Te, Sb at 1.7 Å"], "other_endings": [], "bonding": "shortest distance across 4.15 Å (Te–Te, the film's atom first); contacts within 1.17 times their covalent radii and 0.7 Å of both atoms' shortest: none", "structure": {"cell_A": [[4.054, 0.0, 0.0], [-2.027, 3.511, 0.0], [0.0, 0.0, 64.8]], "symbols": "Te Ga Ge Ge Ga Te Te Ga Ge Ge Ga Te Te Sb Se Sb Te Te Sb Se Sb Te Te Sb Se Sb Te", "substrate_atoms": 12, "positions_from_the_learned_potential_A": [[0.01, 0.0, 6.53], [2.03, 1.17, 7.78], [2.03, 1.17, 10.21], [0.0, 2.34, 11.02], [-0.0, 2.34, 13.44], [2.03, 3.51, 14.7], [0.0, 2.34, 18.27], [2.03, 3.51, 19.53], [2.03, 3.51, 21.95], [2.02, 1.17, 22.76], [2.02, 1.17, 25.19], [-0.01, 2.34, 26.45], [-0.02, 2.32, 58.27], [2.01, 3.49, 56.49], [2.01, 1.15, 54.62], [-0.02, 2.32, 52.75], [2.0, 3.49, 50.96], [2.01, 1.15, 47.72], [-0.02, 2.32, 45.92], [2.0, 3.49, 44.07], [2.01, 1.15, 42.21], [-0.02, 2.32, 40.42], [2.01, 3.49, 37.18], [2.01, 1.15, 35.39], [-0.02, 2.32, 33.53], [2.01, 3.49, 31.65], [2.01, 1.15, 29.87]], "relaxed_positions_A": [[0.01, 0.0, 6.53], [2.03, 1.17, 7.78], [2.03, 1.17, 10.21], [0.0, 2.34, 11.02], [0.0, 2.34, 13.44], [2.03, 3.51, 14.7], [0.0, 2.34, 18.27], [2.03, 3.51, 19.53], [2.03, 3.51, 21.95], [2.03, 1.17, 22.75], [2.02, 1.17, 25.18], [-0.01, 2.34, 26.44], [-0.0, 2.31, 58.25], [2.02, 3.49, 56.47], [2.02, 1.15, 54.6], [-0.01, 2.31, 52.73], [2.02, 3.48, 50.93], [2.02, 1.14, 47.7], [-0.01, 2.32, 45.9], [2.02, 3.48, 44.05], [2.02, 1.14, 42.19], [-0.01, 2.31, 40.4], [2.02, 3.49, 37.16], [2.02, 1.14, 35.37], [-0.02, 2.32, 33.51], [2.01, 3.49, 31.66], [2.01, 1.15, 29.87]], "largest_force_eV_per_A": 0.009}, "notes_on_the_results": {"warnings": ["Over the whole zone, and with spin–orbit coupling, HSE06 leaves Sb₂Te₂Se next to no gap, so it has no band edges to line up.", "The comparison with measurements had no search of the whole zone, and took every spin–orbit shift from r²SCAN, so it doesn't test how the edges of GaGeTe are found here."], "why_null": "Values of hse06_gap_eV, bare_ionisation_energy_eV, bare_electron_affinity_eV, valence_offset_eV, conduction_offset_eV and alignment that aren't known to be sound are left out."}, "run_times": ["structure search with the learned potential PET-MAD and D3 (27 atoms): 51 s on 16 vCPUs (AMD EPYC).", "r²SCAN+rVV10 potentials and edges of a bulk crystal in our DFT code, 2 runs (5 to 6 atoms): 5 to 9 s each on 16 vCPUs (AMD EPYC).", "HSE06 band edges of a bulk crystal in our DFT code, 2 runs (5 to 6 atoms): 10 to 15 s each on 16 vCPUs (AMD EPYC).", "r²SCAN+rVV10 relaxation of a slab in our DFT code, 3 runs (12 to 27 atoms): 30 to 140 s each on 16 vCPUs (Intel Xeon).", "r²SCAN+rVV10 single point of a slab in our DFT code, 3 runs (12 to 27 atoms): 13 to 59 s each on 16 vCPUs (AMD EPYC, Intel Xeon).", "HSE06 band edges of GaGeTe, at listed points and over the zone, in our DFT code (6 atoms): 14 s on 16 vCPUs (AMD EPYC).", "HSE06 band edges of GaGeTe over the zone, without and with spin–orbit coupling, each started from r²SCAN, in our DFT code (6 atoms): 75 s on 16 vCPUs (Intel Xeon).", "HSE06 band edges of Sb₂Te₂Se, at listed points and over the zone, in our DFT code (5 atoms): 17 s on 16 vCPUs (AMD EPYC).", "HSE06 band edges of Sb₂Te₂Se over the zone, without and with spin–orbit coupling, each started from r²SCAN, in our DFT code (5 atoms): 66 s on 16 vCPUs (Intel Xeon)."]}